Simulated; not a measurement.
{"formula": "La2ScSbO7", "space_group": "Imma", "property": "infrared spectrum", "method": {"name": "r²SCAN, from the harmonic vibrations at Γ and the Born charges", "program": "dft", "known_error": "In our tests of r²SCAN on 200 measured infrared and Raman lines of 41 crystals, half of the frequencies were within 1.6% and nine in ten within 7%, soft ones worst, but no intensity was compared with a measurement."}, "notes": ["By symmetry, the optical modes are 6Ag + 3B1g + 6B2g + 6B3g, seen in Raman spectra alone; 13B1u + 11B2u + 11B3u, seen in infrared spectra alone; and 7Au, seen in neither.", "Only a few kinds of bond are examined in naming a mode's motion, so it may also stretch others.", "The lines are at their harmonic, transverse frequencies. Stability away from Γ wasn't calculated. Intensities are areas, averaged over directions and for a mole of the formula as it's written. A relative one has the largest as 100, and is null where symmetry forbids the line. Brackets give the direction of the field that is absorbed. Only the main shares of the kinetic energy are given.", "The values leave out spin–orbit coupling.", "The remaining notes are on the crystal's structure and ground state.", "The gap in r²SCAN is typically 20 to 30% too narrow, by our tests."], "caution": "Some of these results are doubtful; see the notes after them.", "values": {"infrared_active_lines": 35, "strongest_line_cm-1": 362, "its_intensity_km_per_mol": 1863, "total_intensity_km_per_mol": 10289, "highest_polar_longitudinal_frequency_cm-1": 696, "lines": [{"frequency_cm-1": 55, "symmetry": "B2u (∥ b)", "relative_intensity": 0, "raman_active": false, "kinetic_energy": "La 98%"}, {"frequency_cm-1": 63, "symmetry": "B3u (∥ a)", "relative_intensity": 0, "raman_active": false, "kinetic_energy": "La 99%"}, {"frequency_cm-1": 64, "symmetry": "Au", "relative_intensity": null, "raman_active": false, "kinetic_energy": "La 99%"}, {"frequency_cm-1": 95, "symmetry": "B1u (∥ c)", "relative_intensity": 3, "raman_active": false, "kinetic_energy": "La 75%, Sb 15%"}, {"frequency_cm-1": 104, "symmetry": "Au", "relative_intensity": null, "raman_active": false, "kinetic_energy": "La 82%"}, {"frequency_cm-1": 111, "symmetry": "B2u (∥ b)", "relative_intensity": 5, "raman_active": false, "kinetic_energy": "Sb 43%, La 41%"}, {"frequency_cm-1": 114, "symmetry": "B3u (∥ a)", "relative_intensity": 6, "raman_active": false, "kinetic_energy": "La 43%, Sc 20%, O 19%"}, {"frequency_cm-1": 117, "symmetry": "B1u (∥ c)", "relative_intensity": 5, "raman_active": false, "kinetic_energy": "La 53%, Sb 21%"}, {"frequency_cm-1": 138, "symmetry": "B1u (∥ c)", "relative_intensity": 8, "raman_active": false, "kinetic_energy": "La 82%"}, {"frequency_cm-1": 144, "symmetry": "B3u (∥ a)", "relative_intensity": 7, "raman_active": false, "kinetic_energy": "La 89%"}, {"frequency_cm-1": 146, "symmetry": "B2u (∥ b)", "relative_intensity": 7, "raman_active": false, "kinetic_energy": "La 88%"}, {"frequency_cm-1": 164, "symmetry": "B2u (∥ b)", "relative_intensity": 0, "raman_active": false, "kinetic_energy": "Sb 61%, O 22%"}, {"frequency_cm-1": 165, "symmetry": "Au", "relative_intensity": null, "raman_active": false, "kinetic_energy": "Sb 55%, O 29%"}, {"frequency_cm-1": 184, "symmetry": "B3u (∥ a)", "relative_intensity": 6, "raman_active": false, "kinetic_energy": "Sc 74%, Sb 17%"}, {"frequency_cm-1": 196, "symmetry": "B1u (∥ c)", "relative_intensity": 0, "raman_active": false, "kinetic_energy": "O 55%, Sb 21%"}, {"frequency_cm-1": 216, "symmetry": "B2g", "relative_intensity": null, "raman_active": true, "kinetic_energy": "O 100%"}, {"frequency_cm-1": 221, "symmetry": "Au", "relative_intensity": null, "raman_active": false, "kinetic_energy": "O 46%, Sc 45%"}, {"frequency_cm-1": 223, "symmetry": "B2u (∥ b)", "relative_intensity": 21, "raman_active": false, "kinetic_energy": "O 53%, Sb 30%"}, {"frequency_cm-1": 226, "symmetry": "B1g", "relative_intensity": null, "raman_active": true, "kinetic_energy": "O 100%"}, {"frequency_cm-1": 236, "symmetry": "B3u (∥ a)", "relative_intensity": 28, "raman_active": false, "kinetic_energy": "Sc 68%, O 30%"}, {"frequency_cm-1": 239, "symmetry": "B1u (∥ c)", "relative_intensity": 27, "raman_active": false, "kinetic_energy": "O 45%, Sb 40%"}, {"frequency_cm-1": 248, "symmetry": "B2g", "relative_intensity": null, "raman_active": true, "kinetic_energy": "O 100%"}, {"frequency_cm-1": 256, "symmetry": "B1u (∥ c)", "relative_intensity": 5, "raman_active": false, "kinetic_energy": "O 40%, La 31%, Sc 25%"}, {"frequency_cm-1": 275, "symmetry": "B3g", "relative_intensity": null, "raman_active": true, "kinetic_energy": "O 100%"}, {"frequency_cm-1": 276, "symmetry": "B3u (∥ a)", "relative_intensity": 5, "raman_active": false, "kinetic_energy": "O 97%"}, {"frequency_cm-1": 280, "symmetry": "B2u (∥ b)", "relative_intensity": 3, "raman_active": false, "kinetic_energy": "O 80%"}, {"frequency_cm-1": 290, "symmetry": "B1u (∥ c)", "relative_intensity": 0, "raman_active": false, "kinetic_energy": "La 63%, O 21%"}, {"frequency_cm-1": 291, "symmetry": "B3u (∥ a)", "relative_intensity": 4, "raman_active": false, "kinetic_energy": "O 91%"}, {"frequency_cm-1": 293, "symmetry": "Ag", "relative_intensity": null, "raman_active": true, "kinetic_energy": "O 100%"}, {"frequency_cm-1": 294, "symmetry": "Au", "relative_intensity": null, "raman_active": false, "kinetic_energy": "O 87%"}, {"frequency_cm-1": 312, "symmetry": "B1u (∥ c)", "relative_intensity": 36, "raman_active": false, "kinetic_energy": "O 52%, Sc 39%"}, {"frequency_cm-1": 315, "symmetry": "Ag", "relative_intensity": null, "raman_active": true, "kinetic_energy": "O 100%"}, {"frequency_cm-1": 320, "symmetry": "B2u (∥ b)", "relative_intensity": 93, "raman_active": false, "kinetic_energy": "O 84%"}, {"frequency_cm-1": 323, "symmetry": "B3g", "relative_intensity": null, "raman_active": true, "kinetic_energy": "O 100%"}, {"frequency_cm-1": 327, "symmetry": "B1g", "relative_intensity": null, "raman_active": true, "kinetic_energy": "O 100%"}, {"frequency_cm-1": 345, "symmetry": "B2u (∥ b)", "relative_intensity": 20, "raman_active": false, "kinetic_energy": "O 82%"}, {"frequency_cm-1": 361, "symmetry": "B1u (∥ c)", "relative_intensity": 49, "raman_active": false, "kinetic_energy": "O 52%, Sc 35%"}, {"frequency_cm-1": 362, "symmetry": "B3u (∥ a)", "relative_intensity": 100, "raman_active": false, "kinetic_energy": "O 63%, Sb 23%"}, {"frequency_cm-1": 369, "symmetry": "B2u (∥ b)", "relative_intensity": 17, "raman_active": false, "kinetic_energy": "O 51%, Sc 36%"}, {"frequency_cm-1": 383, "symmetry": "B1u (∥ c)", "relative_intensity": 0, "raman_active": false, "kinetic_energy": "O 56%, Sc 34%"}, {"frequency_cm-1": 384, "symmetry": "B3u (∥ a)", "relative_intensity": 0, "raman_active": false, "kinetic_energy": "O 88%"}, {"frequency_cm-1": 390, "symmetry": "B3g", "relative_intensity": null, "raman_active": true, "kinetic_energy": "O 100%"}, {"frequency_cm-1": 391, "symmetry": "Au", "relative_intensity": null, "raman_active": false, "kinetic_energy": "O 40%, Sc 30%, Sb 26%", "motion": "stretches Sc–O"}, {"frequency_cm-1": 402, "symmetry": "B2g", "relative_intensity": null, "raman_active": true, "kinetic_energy": "O 100%"}, {"frequency_cm-1": 405, "symmetry": "Ag", "relative_intensity": null, "raman_active": true, "kinetic_energy": "O 100%"}, {"frequency_cm-1": 413, "symmetry": "B1u (∥ c)", "relative_intensity": 14, "raman_active": false, "kinetic_energy": "O 55%, Sb 39%"}, {"frequency_cm-1": 435, "symmetry": "B1u (∥ c)", "relative_intensity": 0, "raman_active": false, "kinetic_energy": "O 82%"}, {"frequency_cm-1": 447, "symmetry": "B3u (∥ a)", "relative_intensity": 4, "raman_active": false, "kinetic_energy": "O 83%", "motion": "stretches Sc–O"}, {"frequency_cm-1": 469, "symmetry": "B2g", "relative_intensity": null, "raman_active": true, "kinetic_energy": "O 100%", "motion": "stretches Sc–O"}, {"frequency_cm-1": 482, "symmetry": "Ag", "relative_intensity": null, "raman_active": true, "kinetic_energy": "O 100%"}, {"frequency_cm-1": 501, "symmetry": "B3g", "relative_intensity": null, "raman_active": true, "kinetic_energy": "O 100%"}, {"frequency_cm-1": 524, "symmetry": "Ag", "relative_intensity": null, "raman_active": true, "kinetic_energy": "O 100%"}, {"frequency_cm-1": 536, "symmetry": "B1g", "relative_intensity": null, "raman_active": true, "kinetic_energy": "O 100%", "motion": "stretches Sb–O and Sc–O"}, {"frequency_cm-1": 541, "symmetry": "B2g", "relative_intensity": null, "raman_active": true, "kinetic_energy": "O 100%"}, {"frequency_cm-1": 559, "symmetry": "B3g", "relative_intensity": null, "raman_active": true, "kinetic_energy": "O 100%", "motion": "stretches Sb–O"}, {"frequency_cm-1": 580, "symmetry": "B1u (∥ c)", "relative_intensity": 33, "raman_active": false, "kinetic_energy": "O 92%", "motion": "stretches Sb–O"}, {"frequency_cm-1": 590, "symmetry": "B2u (∥ b)", "relative_intensity": 14, "raman_active": false, "kinetic_energy": "O 90%", "motion": "stretches Sb–O"}, {"frequency_cm-1": 609, "symmetry": "B3u (∥ a)", "relative_intensity": 25, "raman_active": false, "kinetic_energy": "O 93%", "motion": "stretches Sb–O and Sc–O"}, {"frequency_cm-1": 636, "symmetry": "Au", "relative_intensity": null, "raman_active": false, "kinetic_energy": "O 94%", "motion": "stretches Sb–O"}, {"frequency_cm-1": 671, "symmetry": "B2u (∥ b)", "relative_intensity": 5, "raman_active": false, "kinetic_energy": "O 96%", "motion": "stretches Sb–O"}, {"frequency_cm-1": 671, "symmetry": "B2g", "relative_intensity": null, "raman_active": true, "kinetic_energy": "O 100%", "motion": "stretches Sc–O and Sb–O"}, {"frequency_cm-1": 706, "symmetry": "Ag", "relative_intensity": null, "raman_active": true, "kinetic_energy": "O 100%", "motion": "stretches Sb–O and Sc–O"}, {"frequency_cm-1": 732, "symmetry": "B3g", "relative_intensity": null, "raman_active": true, "kinetic_energy": "O 100%", "motion": "stretches Sb–O"}]}, "structure": {"cell": {"a": 7.535, "b": 7.59, "c": 10.664}, "sites": [["La", "4a", 0, 0, 0], ["La", "4c", 0.25, 0.25, 0.25], ["Sc", "4d", 0.25, 0.25, 0.75], ["Sb", "4b", 0, 0, 0.5], ["O", "4e", 0, 0.25, 0.1277], ["O", "4e", 0, 0.25, 0.4323], ["O", "4e", 0, 0.25, 0.8407], ["O", "16j", 0.1926, 0.0371, 0.6239]], "relaxed_in": "r²SCAN", "starting_structure": "a guess, made by putting other elements into another crystal's structure, and relaxing or resizing it with learned potentials"}, "ground_state": {"method": "r²SCAN", "program": "dft", "energy_above_hull_meV_per_atom": 0, "magnetic_order": "none"}, "notes_on_the_results": {"notes": ["The second strongest line, at 320 cm⁻¹, is 93% as strong as the strongest, so a small error could make them change places.", "The Born charges, as means over directions and each element's atoms, are 4.11 for La, 4.01 for Sc, 4.92 for Sb and −2.45 for O. A line's dipole needn't follow from the mean Born charges, since their principal values run from −3.19 to −1.76 for O."]}, "run_times": {"this_property": ["r²SCAN DFPT Γ-point phonons, permittivity and Born charges with their ground state (22 atoms, 3×3×3 k-mesh, further k-points of its own for the field's response): 1.8 min on 16 vCPUs (AMD EPYC)."]}}